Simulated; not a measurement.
{"series": "On Ir(111) with an adatom, one Ir atom takes one HCOO after another", "what_changes": "their number", "about": "These values are gathered from the members' own records, and the series may have further members that aren't given here. A pair of members is compared in the methods that have both. The methods disagree on it if two put it in opposite orders, each by more than any stated margin, and it's otherwise too close to tell if one is within that margin. Signs are counted likewise. A percentage is null where the mean size is within the margin. Agreement between methods doesn't show that they're right.", "quantities": [{"quantity": "the energy to take up the last ligand from its acid, in eV", "methods_and_checks": ["A model of a step in thermal atomic layer etching. Materials and reagents are varied systematically, so this pair needn't be a known or workable etch. Each value is the energy of its equation's right side less the left, so a large positive one is a very unfavourable step. What isn't in square brackets is a gas. Each gas is the one written molecule, though some would condense or form dimers, as those of Al and Ga do strongly. Plane-wave PAW DFT, with no zero-point terms. Learned potentials proposed the structures, r²SCAN+rVV10 converged them, and any other method is a single point on those. RPBE has no dispersion term, so can put a state that dispersion binds, as it does a large adsorbed molecule, far too high. This sort of step hasn't been checked against measurements on surfaces."], "members": [{"member": "1", "note": "[surface] + HCOOH → [Ir with 1 HCOO] + 0.5 H₂.", "r²SCAN+rVV10": -1.71, "rev-vdW-DF2": -1.41, "RPBE": -0.68}, {"member": "2", "note": "[Ir with 1 HCOO] + HCOOH → [Ir with 2 HCOO] + 0.5 H₂.", "r²SCAN+rVV10": -1.21, "rev-vdW-DF2": -0.97, "RPBE": -0.26}, {"member": "3", "note": "[Ir with 2 HCOO] + HCOOH → [Ir with 3 HCOO] + 0.5 H₂. By a learned potential, the surface with 3 HCOO on its Ir atom is metastable by about 0.7 eV.", "r²SCAN+rVV10": -0.92, "rev-vdW-DF2": -0.69, "RPBE": 0.08}], "agreement": {"margin": 0.03, "all methods but RPBE": {"on_each_member's_sign": {"agree": 3, "disagree": 0}, "on_each_pair's_order": {"agree": 3, "disagree": 0}}, "all methods": {"on_each_member's_sign": {"agree": 2, "disagree": 1}, "on_each_pair's_order": {"agree": 3, "disagree": 0}}, "rev-vdW-DF2 against r²SCAN+rVV10": {"on_each_member's_sign": {"agree": 3, "disagree": 0}, "on_each_pair's_order": {"agree": 3, "disagree": 0}, "mean_difference": 0.257, "mean_absolute_difference_as_percent_of_the_mean_size": 20.1, "mean_absolute_difference_in_changes_between_members_as_percent_of_their_mean_size": 8.9}, "RPBE against r²SCAN+rVV10": {"on_each_member's_sign": {"agree": 2, "disagree": 1}, "on_each_pair's_order": {"agree": 3, "disagree": 0}, "mean_difference": 0.993, "mean_absolute_difference_as_percent_of_the_mean_size": 77.6, "mean_absolute_difference_in_changes_between_members_as_percent_of_their_mean_size": 10.1}}}, {"quantity": "the energy for the atom to leave with its ligands, in eV", "methods_and_checks": ["A model of a step in thermal atomic layer etching. Materials and reagents are varied systematically, so this pair needn't be a known or workable etch. Each value is the energy of its equation's right side less the left, so a large positive one is a very unfavourable step. What isn't in square brackets is a gas. Each gas is the one written molecule, though some would condense or form dimers, as those of Al and Ga do strongly. Plane-wave PAW DFT, with no zero-point terms. Learned potentials proposed the structures, r²SCAN+rVV10 converged them, and any other method is a single point on those. RPBE has no dispersion term, so can put a state that dispersion binds, as it does a large adsorbed molecule, far too high. This sort of step hasn't been checked against measurements on surfaces."], "members": [{"member": "1", "note": "[Ir with 1 HCOO] → [flat surface] + Ir(HCOO). In r²SCAN+rVV10 another spin of Ir(HCOO) lies within 0.3 eV, which the other methods didn't calculate and may prefer.", "r²SCAN+rVV10": 6.4, "rev-vdW-DF2": 6.26, "RPBE": 4.89}, {"member": "2", "note": "[Ir with 2 HCOO] → [flat surface] + Ir(HCOO)₂.", "r²SCAN+rVV10": 4.87, "rev-vdW-DF2": 4.47, "RPBE": 2.88}, {"member": "3", "note": "[Ir with 3 HCOO] → [flat surface] + Ir(HCOO)₃. By a learned potential, the surface with 3 HCOO on its Ir atom is metastable by about 0.7 eV.", "r²SCAN+rVV10": 4.72, "rev-vdW-DF2": 4.14, "RPBE": 2.22}], "agreement": {"margin": 0.03, "all methods but RPBE": {"on_each_member's_sign": {"agree": 3, "disagree": 0}, "on_each_pair's_order": {"agree": 3, "disagree": 0}}, "all methods": {"on_each_member's_sign": {"agree": 3, "disagree": 0}, "on_each_pair's_order": {"agree": 3, "disagree": 0}}, "rev-vdW-DF2 against r²SCAN+rVV10": {"on_each_member's_sign": {"agree": 3, "disagree": 0}, "on_each_pair's_order": {"agree": 3, "disagree": 0}, "mean_difference": -0.373, "mean_absolute_difference_as_percent_of_the_mean_size": 7.0, "mean_absolute_difference_in_changes_between_members_as_percent_of_their_mean_size": 26.2}, "RPBE against r²SCAN+rVV10": {"on_each_member's_sign": {"agree": 3, "disagree": 0}, "on_each_pair's_order": {"agree": 3, "disagree": 0}, "mean_difference": -2.0, "mean_absolute_difference_as_percent_of_the_mean_size": 37.5, "mean_absolute_difference_in_changes_between_members_as_percent_of_their_mean_size": 58.9}}}, {"quantity": "the energy of the whole removal from this site, in eV", "methods_and_checks": ["A model of a step in thermal atomic layer etching. Materials and reagents are varied systematically, so this pair needn't be a known or workable etch. Each value is the energy of its equation's right side less the left, so a large positive one is a very unfavourable step. What isn't in square brackets is a gas. Each gas is the one written molecule, though some would condense or form dimers, as those of Al and Ga do strongly. Plane-wave PAW DFT, with no zero-point terms. Learned potentials proposed the structures, r²SCAN+rVV10 converged them, and any other method is a single point on those. RPBE has no dispersion term, so can put a state that dispersion binds, as it does a large adsorbed molecule, far too high. This sort of step hasn't been checked against measurements on surfaces."], "members": [{"member": "1", "note": "[surface] + HCOOH → [flat surface] + Ir(HCOO) + 0.5 H₂. In r²SCAN+rVV10 another spin of Ir(HCOO) lies within 0.3 eV, which the other methods didn't calculate and may prefer.", "r²SCAN+rVV10": 4.69, "rev-vdW-DF2": 4.86, "RPBE": 4.22}, {"member": "2", "note": "[surface] + 2 HCOOH → [flat surface] + Ir(HCOO)₂ + H₂.", "r²SCAN+rVV10": 1.95, "rev-vdW-DF2": 2.09, "RPBE": 1.95}, {"member": "3", "note": "[surface] + 3 HCOOH → [flat surface] + Ir(HCOO)₃ + 1.5 H₂.", "r²SCAN+rVV10": 0.89, "rev-vdW-DF2": 1.06, "RPBE": 1.36}], "agreement": {"margin": 0.03, "all methods but RPBE": {"on_each_member's_sign": {"agree": 3, "disagree": 0}, "on_each_pair's_order": {"agree": 3, "disagree": 0}}, "all methods": {"on_each_member's_sign": {"agree": 3, "disagree": 0}, "on_each_pair's_order": {"agree": 3, "disagree": 0}}, "rev-vdW-DF2 against r²SCAN+rVV10": {"on_each_member's_sign": {"agree": 3, "disagree": 0}, "on_each_pair's_order": {"agree": 3, "disagree": 0}, "mean_difference": 0.16, "mean_absolute_difference_as_percent_of_the_mean_size": 6.4, "mean_absolute_difference_in_changes_between_members_as_percent_of_their_mean_size": 0.8}, "RPBE against r²SCAN+rVV10": {"on_each_member's_sign": {"agree": 3, "disagree": 0}, "on_each_pair's_order": {"agree": 3, "disagree": 0}, "mean_difference": 0.0, "mean_absolute_difference_as_percent_of_the_mean_size": 12.5, "mean_absolute_difference_in_changes_between_members_as_percent_of_their_mean_size": 24.7}}}, {"quantity": "the energy of the whole removal from the bulk crystal, in eV", "methods_and_checks": ["A model of a step in thermal atomic layer etching. Materials and reagents are varied systematically, so this pair needn't be a known or workable etch. Each value is the energy of its equation's right side less the left, so a large positive one is a very unfavourable step. What isn't in square brackets is a gas. Each gas is the one written molecule, though some would condense or form dimers, as those of Al and Ga do strongly. Plane-wave PAW DFT, with no zero-point terms. Learned potentials proposed the structures, r²SCAN+rVV10 converged them, and any other method is a single point on those. RPBE has no dispersion term, so can put a state that dispersion binds, as it does a large adsorbed molecule, far too high. This sort of step hasn't been checked against measurements on surfaces."], "members": [{"member": "1", "note": "[Ir's share of the crystal] + HCOOH → Ir(HCOO) + 0.5 H₂. In r²SCAN+rVV10 another spin of Ir(HCOO) lies within 0.3 eV, which the other methods didn't calculate and may prefer.", "r²SCAN+rVV10": 6.83, "rev-vdW-DF2": 6.84, "RPBE": 6.01}, {"member": "2", "note": "[Ir's share of the crystal] + 2 HCOOH → Ir(HCOO)₂ + H₂.", "r²SCAN+rVV10": 4.09, "rev-vdW-DF2": 4.08, "RPBE": 3.74}, {"member": "3", "note": "[Ir's share of the crystal] + 3 HCOOH → Ir(HCOO)₃ + 1.5 H₂.", "r²SCAN+rVV10": 3.03, "rev-vdW-DF2": 3.05, "RPBE": 3.15}], "agreement": {"margin": 0.03, "all methods but RPBE": {"on_each_member's_sign": {"agree": 3, "disagree": 0}, "on_each_pair's_order": {"agree": 3, "disagree": 0}}, "all methods": {"on_each_member's_sign": {"agree": 3, "disagree": 0}, "on_each_pair's_order": {"agree": 3, "disagree": 0}}, "rev-vdW-DF2 against r²SCAN+rVV10": {"on_each_member's_sign": {"agree": 3, "disagree": 0}, "on_each_pair's_order": {"agree": 3, "disagree": 0}, "mean_difference": 0.00667, "mean_absolute_difference_as_percent_of_the_mean_size": 0.3, "mean_absolute_difference_in_changes_between_members_as_percent_of_their_mean_size": 0.8}, "RPBE against r²SCAN+rVV10": {"on_each_member's_sign": {"agree": 3, "disagree": 0}, "on_each_pair's_order": {"agree": 3, "disagree": 0}, "mean_difference": -0.35, "mean_absolute_difference_as_percent_of_the_mean_size": 9.2, "mean_absolute_difference_in_changes_between_members_as_percent_of_their_mean_size": 24.7}}}]}